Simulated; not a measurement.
{"formula": "Rb3Pd2O4", "space_group": "Cmcm", "property": "band gap", "method": {"name": "HSE06, without phonons or spin–orbit coupling", "program": "dft", "known_error": "We have no test on such magnets, and in our tests on 44 magnetic insulators of 3d metals HSE06 missed the measured gap by 0.7 eV on average."}, "notes": ["The least direct gap is taken within one spin.", "Coordinates of k are in the reciprocal axes of the conventional cell.", "The remaining notes are on the crystal's structure and ground state.", "Without a U, r²SCAN can turn an insulating oxide or halide with moments into a metal.", "r²SCAN can give a metal moments that are too large, or that the real one lacks, and can choose the wrong order."], "caution": "Some of these results are doubtful; see the notes after them.", "structure": {"cell": {"a": 6.31, "b": 9.7, "c": 11.43}, "sites": [["Rb", "4c", 0, 0.284, 0.25], ["Rb", "8f", 0, 0.3509, 0.5718], ["Pd", "4a", 0, 0, 0], ["Pd", "4c", 0, 0.928, 0.25], ["O", "16h", 0.2056, 0.0764, 0.6157]], "relaxed_in": "r²SCAN", "starting_structure": "a guess, made by putting other elements into another crystal's structure, and relaxing or resizing it with learned potentials"}, "values": {"band_gap_eV": 0.59, "gap_type": "indirect", "valence_top_at": "Γ", "conduction_bottom_at": "zone-boundary point k = (0, 1, 0)", "least_direct_gap_eV": 0.62, "least_direct_gap_at": "Γ", "sizes_of_the_largest_moments_within_atomic_spheres_μB": {"Pd": 0.32, "O": 0.12}}, "ground_state": {"method": "r²SCAN", "program": "dft", "energy_above_hull_meV_per_atom": 0, "band_gap_eV": 0.0, "magnetic_order": "ferromagnetic", "kind_of_order_is_decided_in_this_method": false}, "notes_on_the_results": {"notes": ["Both edges belong to the minority spin.", "HSE06 can hold up moments and open a false gap in a compound of a 4d or 5d metal that is really a metal, as many ruthenates and molybdates are.", "The structure was relaxed as a metal's, since r²SCAN leaves it no gap.", "The remaining notes are on the crystal's structure and ground state.", "The magnetic order is undecided, since the lowest states are too close to rank with confidence."]}, "run_times": {"this_property": ["HSE06 single point with band energies, 2 runs (18 atoms, 63 k-points, spin-polarised): 1.8 min (bands at 12 k-points) and 2.8 min (bands at 5 k-points) on 16 vCPUs (Intel Xeon).", "PBEsol+U single point (18 atoms, 12 k-points, spin-polarised): 16 s on 4 vCPUs (Intel Xeon).", "HSE06 single point (18 atoms, 63 k-points, spin-polarised): 2.5 min on 16 vCPUs (Intel Xeon).", "Together these used 1.9 vCPU-hours."]}}